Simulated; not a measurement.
{"formula": "Sc8PtAu2", "space_group": "C2/m", "property": "pair of antisites", "of": {"defect": "Au and Pt on each other's sites", "charge": 0}, "method": {"name": "r²SCAN supercell, relaxed in a fixed cell", "program": "dft", "known_error": "It wasn't checked against measurement; in our tests larger cells changed it by up to 0.52 eV, and may change it by more where the two atoms aren't neighbours or leave their sites."}, "notes": ["Two nearby atoms of unlike elements, from among Au, Pt and Sc, were exchanged in an antiferromagnetic supercell of 88 atoms that repeats every 11.5 Å, and all atoms were relaxed in the fixed cell.", "An element's sites are numbered in the order in which the structure lists them.", "The values leave out spin–orbit coupling.", "The remaining notes are on the crystal's structure and ground state.", "r²SCAN can give a metal moments that are too large, or that the real one lacks, and can choose the wrong order."], "caution": "The crystal's structure or ground state is in some doubt; see the notes after the results.", "values": {"energy_to_exchange_two_nearby_atoms_eV": 0.17}, "structure": {"cell": {"a": 16.156, "b": 4.784, "c": 6.425, "beta": 108.48}, "sites": [["Sc", "4i", 0.0924, 0, 0.4452], ["Sc", "4i", 0.1639, 0, 0.962], ["Sc", "4i", 0.302, 0, 0.6991], ["Sc", "4i", 0.4746, 0, 0.2211], ["Pt", "2a", 0, 0, 0], ["Au", "4i", 0.3172, 0, 0.2932]], "relaxed_in": "r²SCAN", "starting_structure": "a guess, made by putting other elements into a known structure and scaling its cell"}, "ground_state": {"method": "r²SCAN", "program": "dft", "energy_above_hull_meV_per_atom": 26, "magnetic_order": "antiferromagnetic", "kind_of_order_is_decided_in_this_method": false}, "notes_on_the_results": {"notes": ["The cheapest pair is Au–Pt (4.64 Å), whose exchange takes 0.17 eV.", "The mean distance to the atoms that were nearest to each site goes from 2.81 to 2.77 Å with Pt on Au's site (5 Sc, which end at 2.66 to 2.94 Å) and from 2.82 to 2.87 Å with Au on Pt's site (8 Sc, which end at 2.79 to 2.95 Å).", "It has a net moment of 0.43 μB.", "A learned potential (PET-OMat) gave DFT its first guesses, and found no other low minimum by pushing the atoms around this pair, leaving aside any in which it goes back. Also relaxed: Au–Pt (4.87 Å), at the same energy; Au–Pt (5.15 Å), 0.01 eV higher. Further pairs were relaxed only with that potential, which puts Au–Sc3 (2.70 Å), Pt–Sc1 (2.78 Å), Au–Sc1 (3.02 Å) and 7 more higher, though it can misrank them.", "The remaining notes are on the crystal's structure and ground state.", "The magnetic order is undecided, since the lowest states are too close to rank with confidence."]}, "run_times": {"this_property": ["The learned potential PET-OMat, relaxations of a supercell with an antisite pair (88 atoms, 13 defect positions): 39 s on 16 vCPUs (Intel Xeon).", "r²SCAN relaxation in a fixed cell, 4 runs (88 atoms, 12 k-points, spin-polarised, 4 steps): 4.7 to 12 min each on 16 vCPUs, summing to 35 min.", "r²SCAN single point, 9 runs (spin-polarised): from 15 s (22 atoms, 48 k-points) to 7.9 min (88 atoms, 81 k-points) on 16 vCPUs, summing to 35 min.", "r²SCAN single point, 2 runs (88 atoms, 81 k-points, spin-polarised): 18 to 28 min each on 32 vCPUs (Intel Xeon).", "Together these used 43 vCPU-hours.", "Its runs, timed or not, include those on the perfect crystal."]}}